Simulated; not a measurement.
{"material": "P3₂21 SiO₂(10-10) on Imm2 SrSi₆N₈(010)", "family": "junctions of semiconductors and insulators", "design": {"substrate": "SrSi6N8", "film": "SiO2", "fit": 1}, "method": "One abrupt interface between two stoichiometric slabs in vacuum, at 0 K, with the film strained to the substrate. Indices are on the axes of each space group's standard setting. Each crystal was relaxed beforehand in r²SCAN+rVV10 in VASP. The learned potential PET-MAD ranked its faces and endings, and with D3 chose the arrangement, and but for magnetic metals and some other magnets set the film's thinning and inner displacements and each slab's far face, which DFT holds as they are. r²SCAN+rVV10 in our DFT code (PAW, 480 eV, dipole correction) relaxed up to 6 Å on each side of the interface, and the same atoms of each slab alone, for up to three pairs of endings. The values are those of the pair with the highest work of separation less the cost of its two cuts, which is the potential's less what the bare slabs gain in DFT. That pair's bare film is then compared, by its shape, with a table, made once beforehand, of the substrates that this library's calculations relaxed for the same cut of its face. Here the most like of them lies clearly above the lowest in a cell that tiles this one, of those with no more paired anions. So the film is also started from that lowest slab, strained to fit, and relaxed and run in the same way as the search's. It ends 1.35 J/m² lower, so the work of separation, the film's bare levels and the dipole are that film's. The field that carries the film's band edges to the interface in the joined cell is still fitted with the search's own film. Band edges are those of the unstrained bulk crystals in HSE06, plus any spin–orbit shift, lined up by the atoms' potentials in each slab's middle, and followed to the interface along any field there. The spin–orbit shifts of SrSi₆N₈ are from r²SCAN in VASP.", "check_against_measurements": {"summary": "The valence offsets were compared with published measurements on 103 pairs, whatever face was measured, and the conduction offsets on 40, many of them derived from measured gaps. They were 0.91 and 0.93 eV off (root mean square). Half of the valence offsets were within 0.38 eV, but 19 missed by over 1 eV, and the worst by 3.9 eV. Sorted afterwards, those with a face that is said to be made neutral by a partly filled plane, or with a warning of a field, did no better than predicting no change, and those with a gap of over 6 eV were about 1.2 eV off. The work and the dipole are unchecked. About a fifth of the library was added after this comparison: most of its magnets, ordered alloys and semimetals, every crystal of over 24 atoms, and those with Pr, Nd or a noble gas.", "properties": {"valence offset": {"bar": "missed, with a mean error in a change of 0.92 eV, against a bar of 0.35 and 1.76 for predicting no change", "least_change_taken_as_resolved": "0.95 eV"}, "conduction offset": {"bar": "missed, with a mean error in a change of 0.70 eV, against a bar of 0.35 and 1.42 for predicting no change", "least_change_taken_as_resolved": "0.95 eV"}}}, "known_limit": "Our DFT code often warns that a k-mesh, which is shifted off Γ, lacks the crystal's symmetry. For 107 bulk crystals with that warning, the HSE06 gaps were within 0.1 eV of VASP's. Its effect on the slabs is untested.", "warnings": ["Nothing tests how far the two crystals would react in time, or whether this interface could be grown. Other faces, endings or oxygen contents can give very different values."], "caution": "Some of these results are doubtful; see the notes after them.", "substrate": {"formula": "SrSi6N8", "space_group": "Imm2", "lattice_lengths_A": [7.863, 9.268, 4.807], "face": "(010)", "cells_in_the_ending": 1, "outer_planes_before_relaxing": "N₃, Si₂ at 0.3 Å, Si at 0.7 Å, SrN₂ at 1.8 Å", "on_the_relaxed_bare_face": "each element's outermost atom lies at a depth of 0.0 Å for N, 0.5 Å for Si and 1.6 Å for Sr", "hse06_gap_eV": 4.44, "r2scan_rvv10_gap_without_spin_orbit_coupling_eV": 3.67, "spin_orbit_coupling_included": true, "bare_ionisation_energy_eV": 6.8, "bare_electron_affinity_eV": 2.36}, "film": {"formula": "SiO2", "space_group": "P3_221", "lattice_lengths_A": [4.874, 4.874, 5.383], "face": "(10-10)", "cells_in_the_ending": 1, "outer_planes_before_relaxing": "O, Si at 0.6 Å, O at 1.1 Å, O at 1.7 Å", "on_the_relaxed_bare_face": "each element's outermost atom lies at a depth of 0.0 Å for O and 0.8 Å for Si", "note": "The lattice lengths are the unstrained crystal's, and the bare levels the strained film's.", "hse06_gap_eV": 7.86, "r2scan_rvv10_gap_without_spin_orbit_coupling_eV": 6.59, "spin_orbit_coupling_included": false, "bare_ionisation_energy_eV": 9.55, "bare_electron_affinity_eV": 1.68}, "fit": "3 cells of SiO₂(10-10) on 2 of SrSi₆N₈(010), with [1-210] along [001], in 75.6 Å² and 255 atoms; the film is strained by −1.4% and −2.6% in the plane and +1.2% along its normal", "values": {"valence_offset_eV": -2.18, "conduction_offset_eV": 1.24, "work_of_separation_J_per_m2": 1.96, "shortest_distance_across_A": 1.64, "interface_dipole_eV": 0.57, "alignment": "straddling (type I), with the lower conduction edge in SrSi₆N₈ and the higher valence edge in SrSi₆N₈"}, "standard_errors": {}, "definitions": {"valence_offset_eV": "The film's valence edge less the substrate's.", "conduction_offset_eV": "The film's conduction edge less the substrate's.", "work_of_separation_J_per_m2": "The energy to part the interface into two relaxed slabs, with the film still strained.", "shortest_distance_across_A": "The shortest distance between an atom of the substrate and one of the film.", "interface_dipole_eV": "How far joining raises the film's levels against the substrate's, from where a common vacuum level puts them."}, "search": ["the learned potential PET-MAD, with D3's dispersion, relaxed 32 placings of 2 pairs of endings, and has a work of separation of 3.31 J/m² for this one, against its own bare slabs", "SrSi₆N₈ ends, before relaxing and in one cell of its face, in N₃, Si₂ at 0.3 Å, Si at 0.7 Å, SrN₂ at 1.8 Å", "SiO₂ ends, before relaxing and in one cell of its face, in O, Si at 0.6 Å, O at 1.1 Å, O at 1.7 Å", "SiO₂ is chiral, and the search may have laid it in either hand"], "other_endings": ["with SiO₂ ending in O, SiO at 0.7 Å, SiO at 1.2 Å, O at 1.9 Å, the search's own cells rank 0.21 J/m² behind in the same DFT, and that pair was taken no further"], "bonding": "shortest distance across 1.64 Å (O–Si, the film's atom first); contacts within 1.17 times their covalent radii and 0.7 Å of both atoms' shortest: O–Si 4.0 per nm² at 1.64–1.70 Å, Si–N 4.0 per nm² at 1.72–1.74 Å", "structure": {"cell_A": [[4.807, 0.0, 0.0], [0.0, 15.726, 0.0], [0.0, 0.0, 53.76]], "symbols": "N N N Si Si Si Sr N N Si Si Si N N N N N N Si Si Si Sr N N Si Si Si N N N N N N Si Si Si Sr N N Si Si Si N N N N N N Si Si Si Sr N N Si Si Si N N N N N N Si Si Si Sr N N Si Si Si N N N N N N Si Si Si Sr N N Si Si Si N N N N N N Si Si Si Sr N N Si Si Si N N N N N N Si Si Si Sr N N Si Si Si N N N O O Si Si O O O Si O O O Si Si O O O Si O O O Si Si O O O Si O O O Si Si O O O Si O O O Si Si O O O Si O O O Si Si O O O Si O O O Si Si O O O Si O O O Si Si O O O Si O O O Si Si O O O Si O O O Si Si O O O Si O O O Si Si O O O Si O O O Si Si O O O Si O O O Si Si O O O Si O O O Si Si O O O Si O O O Si Si O O O Si O", "substrate_atoms": 120, "positions_from_the_learned_potential_A": [[2.94, 1.52, 7.39], [2.94, 6.35, 7.39], [0.57, 0.0, 7.48], [4.49, 1.42, 7.89], [4.49, 6.45, 7.89], [2.27, 0.0, 7.86], [2.42, 3.94, 9.03], [0.28, 5.53, 9.12], [0.28, 2.34, 9.12], [2.31, 0.0, 10.27], [4.75, 6.26, 10.63], [4.75, 1.61, 10.64], [0.64, 0.0, 10.81], [3.05, 6.43, 10.95], [3.05, 1.43, 10.95], [0.65, 5.36, 11.93], [0.65, 2.5, 11.93], [3.06, 3.93, 12.05], [2.36, 5.53, 12.27], [2.36, 2.34, 12.27], [4.72, 3.93, 12.58], [4.81, 0.0, 13.75], [2.67, 1.64, 13.75], [2.67, 6.23, 13.75], [4.72, 3.93, 14.93], [2.35, 2.33, 15.24], [2.35, 5.53, 15.24], [3.05, 3.93, 15.45], [0.65, 2.5, 15.58], [0.65, 5.36, 15.58], [3.05, 1.43, 16.56], [3.05, 6.43, 16.56], [0.65, 0.0, 16.69], [4.75, 1.6, 16.9], [4.75, 6.26, 16.9], [2.31, 0.0, 17.21], [2.4, 3.93, 18.39], [0.27, 5.57, 18.39], [0.27, 2.29, 18.39], [2.31, 0.0, 19.56], [4.75, 6.26, 19.86], [4.76, 1.62, 19.9], [0.65, 0.01, 20.08], [3.05, 6.43, 20.19], [3.06, 1.42, 20.29], [0.66, 5.35, 21.14], [0.66, 2.5, 21.25], [3.08, 3.95, 21.38], [2.35, 5.55, 21.51], [2.37, 2.36, 21.62], [4.75, 3.97, 21.88], [4.57, 15.68, 23.02], [2.69, 1.78, 23.17], [2.58, 6.35, 22.93], [0.03, 4.16, 24.3], [2.41, 2.63, 24.61], [2.47, 5.82, 24.5], [3.15, 4.23, 24.65], [0.69, 2.66, 24.98], [0.81, 5.63, 25.03], [2.94, 9.38, 7.39], [2.94, 14.21, 7.39], [0.57, 7.87, 7.48], [4.49, 9.28, 7.89], [4.49, 14.31, 7.89], [2.27, 7.86, 7.86], [2.42, 11.8, 9.03], [0.28, 13.4, 9.12], [0.28, 10.2, 9.12], [2.31, 7.86, 10.27], [4.75, 14.12, 10.63], [4.75, 9.47, 10.64], [0.64, 7.86, 10.81], [3.05, 14.29, 10.95], [3.05, 9.29, 10.95], [0.65, 13.22, 11.93], [0.65, 10.37, 11.93], [3.06, 11.79, 12.05], [2.36, 13.39, 12.27], [2.36, 10.2, 12.27], [4.72, 11.79, 12.58], [4.81, 7.86, 13.75], [2.67, 9.5, 13.75], [2.67, 14.09, 13.75], [4.72, 11.79, 14.93], [2.35, 10.19, 15.24], [2.35, 13.39, 15.24], [3.05, 11.79, 15.45], [0.65, 10.36, 15.58], [0.65, 13.23, 15.58], [3.05, 9.29, 16.56], [3.05, 14.3, 16.56], [0.65, 7.86, 16.69], [4.75, 9.46, 16.9], [4.75, 14.13, 16.9], [2.31, 7.86, 17.21], [2.4, 11.79, 18.39], [0.27, 13.43, 18.39], [0.27, 10.16, 18.39], [2.31, 7.86, 19.56], [4.74, 14.13, 19.88], [4.75, 9.44, 19.84], [0.65, 7.86, 20.08], [3.05, 14.32, 20.29], [3.05, 9.32, 20.09], [0.62, 13.23, 21.19], [0.66, 10.37, 21.11], [3.03, 11.79, 21.27], [2.31, 13.37, 21.58], [2.35, 10.17, 21.41], [4.71, 11.77, 21.78], [0.02, 7.82, 22.95], [2.75, 9.33, 22.8], [2.53, 13.97, 23.15], [4.68, 11.42, 24.08], [2.13, 10.13, 24.09], [2.27, 13.1, 24.59], [3.0, 11.5, 24.49], [0.56, 9.92, 24.5], [0.61, 12.76, 24.94], [3.47, 2.2, 46.19], [4.66, 4.83, 46.37], [0.86, 4.6, 45.13], [3.61, 5.98, 45.78], [2.33, 5.16, 45.21], [0.94, 3.19, 44.37], [4.68, 0.66, 44.27], [0.22, 2.09, 43.45], [3.76, 2.91, 42.85], [1.05, 1.46, 42.2], [1.84, 4.23, 41.71], [3.33, 3.65, 41.48], [0.94, 5.44, 41.16], [4.24, 4.9, 40.94], [3.37, 2.51, 40.36], [1.49, 0.76, 39.75], [2.44, 1.94, 39.18], [1.49, 3.11, 38.61], [3.37, 1.37, 38.0], [4.24, 4.22, 37.42], [0.94, 3.68, 37.21], [3.34, 5.44, 36.88], [1.84, 4.9, 36.67], [0.97, 2.51, 36.09], [3.89, 0.76, 35.48], [0.03, 1.94, 34.91], [3.89, 3.11, 34.34], [0.97, 1.37, 33.73], [1.84, 4.22, 33.15], [3.34, 3.68, 32.93], [0.94, 5.44, 32.61], [4.24, 4.9, 32.4], [3.37, 2.51, 31.82], [1.62, 0.67, 31.23], [2.47, 1.91, 30.64], [1.39, 2.98, 30.15], [3.38, 1.55, 29.36], [4.11, 4.24, 29.52], [0.73, 3.77, 28.94], [3.29, 5.34, 28.69], [1.74, 4.96, 28.5], [0.44, 2.97, 27.59], [4.69, 0.59, 27.11], [4.68, 2.07, 26.4], [3.11, 1.99, 25.94], [3.47, 12.68, 46.19], [4.66, 15.31, 46.37], [0.86, 15.09, 45.13], [3.61, 0.74, 45.78], [2.33, 15.65, 45.21], [0.94, 13.67, 44.37], [4.68, 11.15, 44.27], [0.22, 12.58, 43.45], [3.76, 13.4, 42.85], [1.05, 11.94, 42.2], [1.84, 14.72, 41.71], [3.33, 14.14, 41.48], [0.94, 0.2, 41.16], [4.24, 15.39, 40.94], [3.37, 13.0, 40.36], [1.49, 11.25, 39.75], [2.44, 12.42, 39.18], [1.49, 13.6, 38.61], [3.37, 11.85, 38.0], [4.24, 14.7, 37.42], [0.94, 14.16, 37.21], [3.34, 0.2, 36.88], [1.84, 15.39, 36.67], [0.97, 13.0, 36.09], [3.89, 11.25, 35.48], [0.03, 12.42, 34.91], [3.89, 13.6, 34.34], [0.97, 11.85, 33.73], [1.84, 14.7, 33.15], [3.34, 14.16, 32.93], [0.94, 0.2, 32.61], [4.24, 15.39, 32.4], [3.37, 13.0, 31.82], [1.49, 11.21, 31.21], [2.55, 12.27, 30.64], [1.73, 13.37, 29.85], [3.45, 11.47, 29.57], [0.01, 15.15, 29.38], [1.23, 14.35, 28.71], [3.81, 0.28, 28.47], [2.45, 15.22, 28.14], [0.59, 13.61, 27.44], [3.94, 11.54, 27.03], [4.46, 12.93, 26.37], [3.13, 13.76, 25.83], [3.47, 7.44, 46.19], [4.66, 10.07, 46.37], [0.86, 9.84, 45.13], [3.61, 11.22, 45.78], [2.33, 10.41, 45.21], [0.94, 8.43, 44.37], [4.68, 5.91, 44.27], [0.22, 7.33, 43.45], [3.76, 8.15, 42.85], [1.05, 6.7, 42.2], [1.84, 9.47, 41.71], [3.33, 8.89, 41.48], [0.94, 10.68, 41.16], [4.24, 10.15, 40.94], [3.37, 7.75, 40.36], [1.49, 6.0, 39.75], [2.44, 7.18, 39.18], [1.49, 8.36, 38.61], [3.37, 6.61, 38.0], [4.24, 9.46, 37.42], [0.94, 8.92, 37.21], [3.34, 10.68, 36.88], [1.84, 10.15, 36.67], [0.97, 7.75, 36.09], [3.89, 6.0, 35.48], [0.03, 7.18, 34.91], [3.89, 8.36, 34.34], [0.97, 6.61, 33.73], [1.84, 9.46, 33.15], [3.34, 8.92, 32.93], [0.94, 10.68, 32.61], [4.24, 10.15, 32.4], [3.37, 7.75, 31.82], [1.49, 6.06, 31.22], [2.42, 7.24, 30.61], [1.48, 8.23, 29.73], [3.45, 6.71, 29.49], [4.34, 9.32, 28.45], [0.99, 8.72, 28.25], [3.4, 10.6, 28.21], [1.97, 9.94, 27.78], [0.8, 7.59, 27.05], [4.03, 5.46, 27.28], [4.72, 6.48, 26.24], [3.38, 6.96, 25.37]], "relaxed_positions_A": [[2.94, 1.52, 7.39], [2.94, 6.35, 7.39], [0.57, 0.0, 7.48], [4.49, 1.42, 7.89], [4.49, 6.45, 7.89], [2.27, 0.0, 7.86], [2.42, 3.94, 9.03], [0.28, 5.53, 9.12], [0.28, 2.34, 9.12], [2.31, 0.0, 10.27], [4.75, 6.26, 10.63], [4.75, 1.61, 10.64], [0.64, 0.0, 10.81], [3.05, 6.43, 10.95], [3.05, 1.43, 10.95], [0.65, 5.36, 11.93], [0.65, 2.5, 11.93], [3.06, 3.93, 12.05], [2.36, 5.53, 12.27], [2.36, 2.34, 12.27], [4.72, 3.93, 12.58], [4.81, 0.0, 13.75], [2.67, 1.64, 13.75], [2.67, 6.23, 13.75], [4.72, 3.93, 14.93], [2.35, 2.33, 15.24], [2.35, 5.53, 15.24], [3.05, 3.93, 15.45], [0.65, 2.5, 15.58], [0.65, 5.36, 15.58], [3.05, 1.43, 16.56], [3.05, 6.43, 16.56], [0.65, 0.0, 16.69], [4.75, 1.6, 16.9], [4.75, 6.26, 16.9], [2.31, 0.0, 17.21], [2.4, 3.93, 18.39], [0.27, 5.57, 18.39], [0.27, 2.29, 18.39], [2.31, 0.0, 19.56], [4.75, 6.26, 19.86], [4.76, 1.62, 19.91], [0.65, 0.01, 20.08], [3.05, 6.43, 20.19], [3.06, 1.42, 20.31], [0.66, 5.36, 21.16], [0.66, 2.5, 21.26], [3.08, 3.96, 21.4], [2.35, 5.56, 21.53], [2.37, 2.36, 21.64], [4.75, 3.97, 21.9], [4.57, 15.66, 23.0], [2.7, 1.78, 23.2], [2.6, 6.38, 22.94], [0.02, 4.17, 24.29], [2.4, 2.65, 24.63], [2.46, 5.84, 24.5], [3.14, 4.25, 24.66], [0.68, 2.68, 25.0], [0.79, 5.65, 25.02], [2.94, 9.38, 7.39], [2.94, 14.21, 7.39], [0.57, 7.87, 7.48], [4.49, 9.28, 7.89], [4.49, 14.31, 7.89], [2.27, 7.86, 7.86], [2.42, 11.8, 9.03], [0.28, 13.4, 9.12], [0.28, 10.2, 9.12], [2.31, 7.86, 10.27], [4.75, 14.12, 10.63], [4.75, 9.47, 10.64], [0.64, 7.86, 10.81], [3.05, 14.29, 10.95], [3.05, 9.29, 10.95], [0.65, 13.22, 11.93], [0.65, 10.37, 11.93], [3.06, 11.79, 12.05], [2.36, 13.39, 12.27], [2.36, 10.2, 12.27], [4.72, 11.79, 12.58], [4.81, 7.86, 13.75], [2.67, 9.5, 13.75], [2.67, 14.09, 13.75], [4.72, 11.79, 14.93], [2.35, 10.19, 15.24], [2.35, 13.39, 15.24], [3.05, 11.79, 15.45], [0.65, 10.36, 15.58], [0.65, 13.23, 15.58], [3.05, 9.29, 16.56], [3.05, 14.3, 16.56], [0.65, 7.86, 16.69], [4.75, 9.46, 16.9], [4.75, 14.13, 16.9], [2.31, 7.86, 17.21], [2.4, 11.79, 18.39], [0.27, 13.43, 18.39], [0.27, 10.16, 18.39], [2.31, 7.86, 19.56], [4.74, 14.13, 19.88], [4.76, 9.45, 19.84], [0.65, 7.86, 20.08], [3.05, 14.32, 20.3], [3.05, 9.32, 20.11], [0.62, 13.23, 21.2], [0.66, 10.37, 21.12], [3.04, 11.79, 21.29], [2.31, 13.37, 21.6], [2.36, 10.17, 21.43], [4.71, 11.77, 21.8], [0.03, 7.85, 22.93], [2.73, 9.31, 22.82], [2.53, 13.98, 23.16], [4.68, 11.42, 24.09], [2.12, 10.12, 24.12], [2.26, 13.1, 24.6], [2.99, 11.51, 24.47], [0.55, 9.92, 24.53], [0.6, 12.76, 24.97], [3.48, 2.18, 46.18], [4.68, 4.81, 46.36], [0.87, 4.58, 45.13], [3.63, 5.96, 45.77], [2.34, 5.14, 45.21], [0.95, 3.16, 44.37], [4.7, 0.64, 44.27], [0.23, 2.07, 43.44], [3.78, 2.89, 42.84], [1.06, 1.43, 42.2], [1.86, 4.21, 41.71], [3.35, 3.63, 41.48], [0.95, 5.42, 41.15], [4.26, 4.88, 40.94], [3.38, 2.49, 40.35], [1.51, 0.74, 39.75], [2.45, 1.92, 39.17], [1.51, 3.09, 38.6], [3.38, 1.35, 37.99], [4.26, 4.2, 37.41], [0.95, 3.66, 37.2], [3.35, 5.42, 36.88], [1.85, 4.88, 36.66], [0.98, 2.49, 36.08], [3.91, 0.74, 35.48], [0.05, 1.92, 34.9], [3.91, 3.09, 34.33], [0.98, 1.35, 33.72], [1.86, 4.2, 33.14], [3.36, 3.66, 32.93], [0.95, 5.42, 32.61], [4.26, 4.88, 32.39], [3.38, 2.49, 31.81], [1.63, 0.66, 31.23], [2.46, 1.91, 30.64], [1.37, 3.0, 30.2], [3.33, 1.56, 29.32], [4.1, 4.24, 29.52], [0.73, 3.76, 28.96], [3.28, 5.33, 28.68], [1.73, 4.95, 28.5], [0.45, 2.92, 27.63], [4.67, 0.58, 27.09], [4.67, 2.07, 26.41], [3.09, 2.03, 25.98], [3.48, 12.66, 46.18], [4.68, 15.29, 46.36], [0.87, 15.06, 45.13], [3.63, 0.72, 45.77], [2.34, 15.63, 45.21], [0.95, 13.65, 44.37], [4.7, 11.13, 44.27], [0.23, 12.55, 43.44], [3.78, 13.37, 42.84], [1.06, 11.92, 42.2], [1.86, 14.7, 41.71], [3.35, 14.12, 41.48], [0.95, 0.18, 41.15], [4.26, 15.37, 40.94], [3.38, 12.97, 40.35], [1.51, 11.23, 39.75], [2.45, 12.4, 39.17], [1.51, 13.58, 38.6], [3.38, 11.83, 37.99], [4.26, 14.68, 37.41], [0.95, 14.14, 37.2], [3.35, 0.18, 36.88], [1.85, 15.37, 36.66], [0.98, 12.97, 36.08], [3.91, 11.23, 35.48], [0.05, 12.4, 34.9], [3.91, 13.58, 34.33], [0.98, 11.83, 33.72], [1.86, 14.68, 33.14], [3.36, 14.14, 32.93], [0.95, 0.18, 32.61], [4.26, 15.37, 32.39], [3.38, 12.97, 31.81], [1.5, 11.19, 31.21], [2.54, 12.27, 30.63], [1.68, 13.4, 29.91], [3.43, 11.51, 29.54], [-0.01, 15.19, 29.39], [1.2, 14.35, 28.73], [3.78, 0.28, 28.45], [2.44, 15.19, 28.15], [0.54, 13.58, 27.5], [3.94, 11.51, 27.01], [4.44, 12.92, 26.38], [3.11, 13.75, 25.86], [3.48, 7.42, 46.18], [4.68, 10.05, 46.36], [0.87, 9.82, 45.13], [3.63, 11.2, 45.77], [2.34, 10.39, 45.21], [0.95, 8.41, 44.37], [4.7, 5.88, 44.27], [0.23, 7.31, 43.44], [3.78, 8.13, 42.84], [1.06, 6.68, 42.2], [1.86, 9.45, 41.71], [3.35, 8.87, 41.48], [0.95, 10.66, 41.15], [4.26, 10.12, 40.94], [3.38, 7.73, 40.35], [1.51, 5.98, 39.75], [2.45, 7.16, 39.17], [1.51, 8.34, 38.6], [3.38, 6.59, 37.99], [4.26, 9.44, 37.41], [0.95, 8.9, 37.2], [3.35, 10.66, 36.88], [1.85, 10.12, 36.66], [0.98, 7.73, 36.08], [3.91, 5.98, 35.48], [0.05, 7.16, 34.9], [3.91, 8.34, 34.33], [0.98, 6.59, 33.72], [1.86, 9.44, 33.14], [3.36, 8.9, 32.93], [0.95, 10.66, 32.61], [4.26, 10.12, 32.39], [3.38, 7.73, 31.81], [1.51, 6.03, 31.22], [2.42, 7.22, 30.6], [1.46, 8.22, 29.75], [3.45, 6.71, 29.47], [4.32, 9.33, 28.5], [0.97, 8.72, 28.27], [3.39, 10.6, 28.2], [1.96, 9.93, 27.8], [0.77, 7.58, 27.08], [4.04, 5.43, 27.27], [4.7, 6.48, 26.24], [3.35, 6.97, 25.4]], "largest_force_eV_per_A": 0.049}, "notes_on_the_results": {"warnings": ["The joined cell has rearranged, moving an atom of O in SiO₂ by 1.5 Å, and another search could end elsewhere.", "Alone, the slab of SiO₂ has rearranged, moving an atom of Si by 1.8 Å. Its bare levels are that slab's, and the work is measured against it.", "The joined cell is the search's own, and wasn't started again from the lower bare film, so it may not be the lowest. A lower one would have a higher work, and could have another line-up and dipole.", "The comparison with measurements had each search's own bare slabs and joined cell, so it doesn't test a work that is found this way."]}, "run_times": ["structure search with the learned potential PET-MAD and D3 (255 atoms): 970 s on 16 vCPUs (AMD EPYC).", "r²SCAN+rVV10 potentials and edges of a bulk crystal in our DFT code, 2 runs (9 to 15 atoms): 8 to 15 s each on 16 vCPUs (AMD EPYC, Intel Xeon).", "HSE06 band edges of a bulk crystal in our DFT code, 2 runs (9 to 15 atoms): 12 to 16 s each on 16 vCPUs (AMD EPYC).", "r²SCAN+rVV10 relaxation of a slab in our DFT code, 6 runs (120 to 255 atoms): 151 to 1,502 s each on 16 vCPUs (Intel Xeon).", "r²SCAN+rVV10 single point of a slab in our DFT code, 5 runs (120 to 255 atoms): 130 to 386 s each on 16 vCPUs (Intel Xeon).", "r²SCAN+rVV10 relaxation of the film that starts from the table's slab in our DFT code (135 atoms): 206 s on 16 vCPUs (Intel Xeon).", "r²SCAN+rVV10 single point of the film that starts from the table's slab in our DFT code (135 atoms): 292 s on 16 vCPUs (Intel Xeon).", "HSE06 band edges of SrSi₆N₈, at listed points and over the zone, in our DFT code (15 atoms): 18 s on 16 vCPUs (AMD EPYC).", "HSE06 band edges of SiO₂, at listed points and over the zone, in our DFT code (9 atoms): 8 s on 16 vCPUs (AMD EPYC)."]}